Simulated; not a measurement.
{"title": "H dissolved in TiB₂, between its sites and at its vacancies", "series": ["H in conducting borides, oxides and phosphides, at vacancies", "H in conducting borides, oxides and phosphides, between the sites", "Light impurities in TiB₂, at B vacancies", "Light impurities in TiB₂, at Ti vacancies", "Light impurities in TiB₂, between the sites"], "method": "Plane-wave PAW DFT in VASP 6.6.1, in a neutral periodic cell of the ideal crystal, of fixed size, with no spin–orbit coupling. The supercells have no spin, though PBEsol tested the guest's main structures for a moment. The learned potentials PET-OMat-S 1.0 and PET-MAD-S 1.6 proposed structures and shaped the optimiser's steps, and give none of the values. r²SCAN relaxed them with quicker settings: a coarse 2×2×2 k-mesh, a smearing of 0.2 eV, a cutoff of 400 eV, and softer PAW datasets, some with fewer semicore shells. Those also gave the guest's force constants, by central differences with the host held still. Its final energies are single points at 500 eV, with the recommended or harder datasets, on a 5×5×5 mesh in the coarse mesh's density (Harris's energy), extrapolated from a smearing of 0.1 eV to none. For those each structure was given any symmetry that it had within 0.1 Å, and stretched to those datasets' lattice, which was relaxed at 800 eV. r²SCAN+rVV10, PBEsol and RPBE gave single points at those structures on the coarse mesh, stretched to each one's own lattice (for r²SCAN+rVV10 only to first order, by the pressure), and take r²SCAN's correction for the mesh and its force constants. Each relaxed its own gases and elements.", "search": "Each potential relaxed the guest from starts all over the crystal and within 2.8 Å of each vacancy, and shook the lowest forms. Forms with a neighbour of another element in the vacancy, and the guest at that neighbour's site, were also sought. r²SCAN screened the unlike low ones by single points, and relaxed the likeliest. A lower form can be missed, and the guest meets no other defect or guest. Twenty random cases were searched again, harder and from another seed but with the same potentials. They gave no lower interstitial, and one trap that was 0.04 eV lower. ", "definitions": "A solution energy is that of putting one guest atom in the crystal, in the lowest form found, and is positive where that costs energy. It's static unless it has the zero-point energies, of the guest and the gas alone. At a vacancy the guest may take the empty site or lie beside it, and the removed atom joins its own pure element (α-rhombohedral B; hexagonal close-packed Ti), so those energies are lower in a crystal that is poor in that element, and the sites are not for one equilibrium. A binding energy is that gained when an interstitial guest meets a vacancy that is already there. A solubility is the guests per host atom in equilibrium with 1 bar of each named gas, for an ideal gas and guests that don't meet. Above about −2 it only says how far the guest's activity must fall for the solution to be dilute, and any compound that the guest forms with the host would cap it. Values at a temperature count the guest's own harmonic vibrations and its equivalent places, but not the host's vibrations, expansion, melting or changes of phase, which can be worth a decade or two. A relaxation volume is the defect's swelling of the crystal at a fixed shape: the rise in the cell's pressure times its volume, over the bulk modulus for an even scaling of the perfect crystal. A free crystal's can differ much where the crystal is anisotropic or its atoms shift under pressure, and a small one even in sign. The strain energy is roughly what the even swelling would release, and hasn't been taken off.", "known_errors": "We found no sound measurement for this sort of guest and host, so these values are unchecked. In tests, a still finer mesh moved solution and binding energies by up to 0.07 eV (6%) in eight cases, harder datasets at 600 eV by up to 0.04 eV (1%) in six, and a self-consistent density moved five solution energies by up to 0.03 eV (1%). Seventeen metals' vacancies were within 3% of a second program's. The fine mesh's own correction can be 0.6 eV (20 to 60%), so the other methods, which borrow it, aren't wholly independent. The cell's size wasn't tested. Relaxation volumes come from the coarse mesh, and were up to 12% off for five interstitials, and probably about 20% for copper's vacancy, though one doubtful test gave 50%.", "host": {"name": "TiB₂", "structure": "AlB₂ type", "space_group": "P6/mmm (191)", "r²SCAN lattice constants, Å": [3.027, 3.027, 3.228], "r²SCAN bulk modulus, under a uniform stretch with no relaxation, GPa": 262, "supercell": "192 sites, about 12 Å or more from their images", "formation energy, eV per atom": {"r²SCAN": -1.12, "r²SCAN+rVV10": -1.13, "PBEsol": -1.12, "RPBE": -1.03}, "r²SCAN mean Bader charges, e": {"Ti": 1.51, "B": -0.75}}, "forms": {"as an interstitial": {"solution energy, eV": {"from H₂ gas": {"static": {"r²SCAN": 1.54, "r²SCAN+rVV10": 1.5, "PBEsol": 1.24, "RPBE": 1.59}, "with zero-point energies": {"r²SCAN": 1.65, "r²SCAN+rVV10": 1.61, "PBEsol": 1.36, "RPBE": 1.7}}}, "agreement": "r²SCAN, r²SCAN+rVV10, PBEsol and RPBE put the static solution energy from H₂ gas from 1.24 to 1.59 eV, a spread of 23% of r²SCAN's value.", "log₁₀ of the solubility in this form": {"under H₂": {"100 °C": {"r²SCAN": -25.0, "r²SCAN+rVV10": -24.5, "PBEsol": -21.0, "RPBE": -25.7}, "400 °C": {"r²SCAN": -15.4, "r²SCAN+rVV10": -15.1, "PBEsol": -13.2, "RPBE": -15.8}, "800 °C": {"r²SCAN": -11.0, "r²SCAN+rVV10": -10.8, "PBEsol": -9.6, "RPBE": -11.2}}}, "r²SCAN's lowest form": {"form": "The guest lies 1.38 Å from the nearest site, which is one of B.", "guest's nearest atoms' distances, Å": {"B": [1.41], "Ti": [1.8, 1.8, 1.8]}, "guest's Bader charge, e": -0.48, "guest's Bader volume, Å³": 3.2, "quanta of the guest's vibrations, meV": [117, 191, 191], "relaxation volume, Å³": 2.0, "strain energy of the fixed cell, eV": 0.0, "atoms around the guest (x y z from it, Å)": "B 0.00 0.00 1.41; Ti -1.55 -0.89 -0.23; Ti 1.55 -0.89 -0.23; Ti 0.00 1.79 -0.23; B 0.00 0.00 -1.88; B -1.53 0.89 1.41; B 1.53 0.89 1.41; B 0.00 -1.77 1.41; B -1.52 0.88 -1.85; B 1.52 0.88 -1.85; B 0.00 -1.75 -1.85; B 3.03 0.00 1.39; B -3.03 0.00 1.39; B -1.52 2.63 1.39; B 1.52 2.63 1.39; B 1.52 -2.63 1.39; B -1.52 -2.63 1.39; Ti -1.52 -0.88 3.00; Ti 1.52 -0.88 3.00; Ti 0.00 1.75 3.00"}}, "at the B vacancy": {"lone vacancy's formation energy, eV": {"r²SCAN": 3.24, "r²SCAN+rVV10": 3.29, "PBEsol": 3.38, "RPBE": 3.1}, "solution energy, with the making of the vacancy, eV": {"from H₂ gas": {"static": {"r²SCAN": 3.05, "r²SCAN+rVV10": 3.05, "PBEsol": 2.95, "RPBE": 3.03}, "with zero-point energies": {"r²SCAN": 3.11, "r²SCAN+rVV10": 3.11, "PBEsol": 3.01, "RPBE": 3.09}}}, "binding energy, eV": {"static": {"r²SCAN": 1.74, "r²SCAN+rVV10": 1.74, "PBEsol": 1.67, "RPBE": 1.66}, "with zero-point energies": {"r²SCAN": 1.79, "r²SCAN+rVV10": 1.8, "PBEsol": 1.73, "RPBE": 1.71}}, "agreement": "r²SCAN, r²SCAN+rVV10, PBEsol and RPBE put the static binding energy from 1.66 to 1.74 eV, a spread of 5% of r²SCAN's value.", "log₁₀ of the vacancies per host atom that would trap half of the guests": {"100 °C": {"r²SCAN": -24.8, "r²SCAN+rVV10": -24.9, "PBEsol": -24.0, "RPBE": -23.8}, "400 °C": {"r²SCAN": -14.2, "r²SCAN+rVV10": -14.2, "PBEsol": -13.7, "RPBE": -13.6}, "800 °C": {"r²SCAN": -9.2, "r²SCAN+rVV10": -9.3, "PBEsol": -8.9, "RPBE": -8.9}}, "in r²SCAN": {"form": "The guest is on a site of B, 0.66 Å from its centre.", "guest's nearest atoms' distances, Å": {"B": [1.3]}, "guest's Bader charge, e": -0.54, "guest's Bader volume, Å³": 4.2, "quanta of the guest's vibrations, meV": [76, 119, 197], "relaxation volume, Å³": 0.0, "strain energy of the fixed cell, eV": 0.0, "atoms around the guest (x y z from it, Å)": "B 0.00 -1.25 0.34; Ti -1.51 -0.32 -1.25; Ti 1.51 -0.32 -1.25; B -1.55 1.45 0.36; B 1.55 1.45 0.36; Ti -1.52 -0.32 1.96; Ti 1.52 -0.32 1.96; B 1.52 -2.07 0.35; B -1.52 -2.07 0.35; Ti 0.00 2.30 -1.24; B 0.00 0.55 -2.85; Ti 0.00 2.30 1.95; B 3.02 0.56 0.35; B -3.02 0.56 0.35; B 0.00 -1.20 -2.87; Ti 0.00 -2.95 -1.27; B 3.03 -1.19 0.35; B -3.03 -1.19 0.35"}}, "at the Ti vacancy": {"lone vacancy's formation energy, eV": {"r²SCAN": 5.18, "r²SCAN+rVV10": 5.31, "PBEsol": 5.62, "RPBE": 4.94}, "solution energy, with the making of the vacancy, eV": {"from H₂ gas": {"static": {"r²SCAN": 5.55, "r²SCAN+rVV10": 5.63, "PBEsol": 5.68, "RPBE": 5.4}, "with zero-point energies": {"r²SCAN": 5.61, "r²SCAN+rVV10": 5.7, "PBEsol": 5.75, "RPBE": 5.47}}}, "binding energy, eV": {"static": {"r²SCAN": 1.17, "r²SCAN+rVV10": 1.18, "PBEsol": 1.18, "RPBE": 1.13}, "with zero-point energies": {"r²SCAN": 1.22, "r²SCAN+rVV10": 1.23, "PBEsol": 1.23, "RPBE": 1.18}}, "agreement": "r²SCAN, r²SCAN+rVV10, PBEsol and RPBE put the static binding energy from 1.13 to 1.18 eV, a spread of 4% of r²SCAN's value.", "log₁₀ of the vacancies per host atom that would trap half of the guests": {"100 °C": {"r²SCAN": -17.4, "r²SCAN+rVV10": -17.5, "PBEsol": -17.5, "RPBE": -16.9}, "400 °C": {"r²SCAN": -10.1, "r²SCAN+rVV10": -10.2, "PBEsol": -10.2, "RPBE": -9.8}, "800 °C": {"r²SCAN": -6.8, "r²SCAN+rVV10": -6.8, "PBEsol": -6.8, "RPBE": -6.6}}, "in r²SCAN": {"form": "The guest lies 1.42 Å from the nearest site, which is one of B. Site with no atom of its own within 0.7 Å: Ti (1.5 Å from the guest).", "guest's nearest atoms' distances, Å": {"B": [1.38]}, "guest's Bader charge, e": -0.29, "guest's Bader volume, Å³": 3.8, "quanta of the guest's vibrations, meV": [114, 136, 155], "relaxation volume, Å³": -1.4, "strain energy of the fixed cell, eV": 0.0, "atoms around the guest (x y z from it, Å)": "B -0.24 -0.14 1.36; B -0.24 -0.14 -1.83; Ti -1.76 0.73 -0.22; Ti -0.25 -1.89 -0.22; B -0.25 1.62 1.41; B 1.28 -1.03 1.41; B -0.25 1.60 -1.83; B 1.26 -1.02 -1.83; B -1.78 -1.03 1.41; B -1.77 -1.02 -1.85; B 1.25 2.46 1.37; B 2.76 -0.14 1.37; B 1.25 2.46 -1.81; B 2.75 -0.14 -1.81; Ti 1.26 0.73 3.00; B -1.77 2.47 1.40; B 1.26 -2.77 1.40; Ti -0.25 3.33 -0.22; Ti 2.76 -1.89 -0.22; B 2.75 1.59 1.37"}}}, "run_times": ["a perfect crystal, relaxed in r²SCAN in VASP, 4 runs (2 to 12 atoms): 85 to 417 s each on 32 vCPUs (AMD EPYC, Intel Xeon).", "a perfect crystal, relaxed in PBEsol in VASP, 3 runs (2 to 12 atoms): 95 to 209 s each on 32 vCPUs (AMD EPYC, Intel Xeon).", "a perfect crystal, relaxed in RPBE in VASP, 3 runs (2 to 12 atoms): 65 to 324 s each on 32 vCPUs (AMD EPYC, Intel Xeon).", "a perfect crystal, relaxed in r²SCAN+rVV10 in VASP, 3 runs (2 to 12 atoms): 88 to 400 s each on 32 vCPUs (AMD EPYC, Intel Xeon).", "a reference gas, relaxed in r²SCAN in VASP, with its vibrations (2 atoms): 197 s on 16 vCPUs (AMD EPYC).", "a reference gas, relaxed in PBEsol in VASP, with its vibrations (2 atoms): 195 s on 16 vCPUs (AMD EPYC).", "a reference gas, relaxed in RPBE in VASP, with its vibrations (2 atoms): 90 s on 16 vCPUs (AMD EPYC).", "a reference gas, relaxed in r²SCAN+rVV10 in VASP, with its vibrations (2 atoms): 550 s on 16 vCPUs (AMD EPYC).", "single points in r²SCAN and r²SCAN+rVV10 in VASP, with Bader charges by critic2, and r²SCAN's levels on the fine mesh, 8 runs (191 to 193 atoms): 3,736 to 7,945 s each on 32 vCPUs (AMD EPYC, Intel Xeon).", "a PBEsol single point in VASP, on the coarse mesh, 8 runs (191 to 193 atoms): 789 to 1,499 s each on 16 vCPUs (AMD EPYC, Intel Xeon).", "a RPBE single point in VASP, on the coarse mesh, 8 runs (191 to 193 atoms): 818 to 1,537 s each on 16 vCPUs (AMD EPYC, Intel Xeon).", "a search for forms and paths with the learned potential PET-OMat-S 1.0, which only proposes structures (193 atoms): 787 s on 8 vCPUs (AMD EPYC).", "a search for forms and paths with the learned potential PET-MAD-S 1.6, which only proposes structures (193 atoms): 4,449 s on 8 vCPUs (AMD EPYC).", "the choice of the next runs, with any further paths from the learned potential PET-OMat-S 1.0, 4 runs: 2 to 412 s each on 4 vCPUs (AMD EPYC).", "a r²SCAN single point in VASP, to screen a proposed structure, 13 runs (192 to 193 atoms): 555 to 1,004 s each on 16 vCPUs (AMD EPYC, Intel Xeon).", "a r²SCAN relaxation in VASP, with the guest's force constants, 6 runs (192 to 193 atoms): 1,708 to 3,521 s each on 32 vCPUs (AMD EPYC, Intel Xeon).", "a r²SCAN search for a saddle in VASP, with the guest's force constants and a descent to its ends, 2 runs (193 atoms): 3,780 to 5,203 s each on 32 vCPUs (AMD EPYC).", "PBEsol single points in VASP, with and without spin, 4 runs (192 to 193 atoms): 2,126 to 2,352 s each on 16 vCPUs (AMD EPYC, Intel Xeon).", "a search for single sites' forms with the learned potential PET-MAD-S 1.6, which only proposes structures, 2 runs (191 atoms): 894 to 1,036 s each on 4 vCPUs (AMD EPYC).", "a search for single sites' forms with the learned potential PET-OMat-S 1.0, which only proposes structures, 2 runs (191 atoms): 666 to 718 s each on 4 vCPUs (AMD EPYC).", "a r²SCAN relaxation in VASP, 2 runs (191 atoms): 921 to 1,035 s each on 32 vCPUs (AMD EPYC, Intel Xeon).", "a search for the guest's forms at a vacancy with the learned potential PET-OMat-S 1.0, which only proposes structures, 4 runs (192 atoms): 356 to 561 s each on 8 vCPUs (AMD EPYC).", "a search for the guest's forms at a vacancy with the learned potential PET-MAD-S 1.6, which only proposes structures, 2 runs (192 atoms): 449 to 465 s each on 8 vCPUs (AMD EPYC).", "a single point in VASP, with no result as it stopped with an error: 10,675 s on 32 vCPUs (AMD EPYC)."]}